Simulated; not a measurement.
{"formula": "PtPTe", "space_group": "Pbcn", "property": "orbital make-up of the electronic states", "method": {"name": "r²SCAN+rVV10, with Löwdin's projections of the states", "program": "our DFT code", "known_error": "In our tests on 61 crystals, our DFT code and VASP agreed within 0.05 eV on a centre and 1 point on a share nine times in ten, but another choice of orbitals often changes a share by 10 to 60% of itself, and typically moves a centre by 0.1 eV, or by 0.3 for an early metal's d and 0.7 for a metal's p."}, "notes": ["Our DFT code projects the states on free atoms' orbitals, made orthogonal by Löwdin's method, and our own script averages over energy, so counts and shares are approximate.", "A shell's centre is the mean energy of the middle 80% of its filled states, over all its element's atoms, and its marks are the means around their 10% and 90% points. Its count includes its share of the bonds, so a formally empty shell has one too.", "Energies are from the valence-band top, and states are counted down to −12 eV, or −17 for P 3p, Te 5s and Te 5p. A shell may have gaps between its marks, so its centre is a mean and needn't be a level. Weight in a distant band can pull a mark far out, and the centre too.", "The shares of the highest filled and the lowest empty state are means over any states that are degenerate with them. Those within 0.3 eV can differ, since a flatter band nearby can outweigh that state.", "The rest of the states lies in shells that aren't named, such as most elements' outer s, or in no orbital, as between the atoms. Most metals' empty p shells aren't projected on, so their neighbours' counts and shares take in part of that weight.", "These states are calculated without spin–orbit coupling, which would split Pt 5d and Te 5p.", "The remaining notes are on the crystal's structure and ground state.", "Without spin–orbit coupling, a narrow gap in r²SCAN+rVV10 of a compound of Sb, Te, Hg or Tl can be too wide as well as too narrow."], "structure": {"cell": {"a": 14.835, "b": 6.038, "c": 6.099}, "sites": [["Pt", "8d", 0.1014, 0.2301, 0.1422], ["P", "8d", 0.0729, 0.1158, 0.7879], ["Te", "8d", 0.1539, 0.3692, 0.5268]], "relaxed_in": "r²SCAN+rVV10", "starting_structure": "a guess, made by putting other elements into a known structure and scaling its cell"}, "values": {"filled_shells": {"Pt 5d": {"electrons_per_atom": 8.9, "centre_eV": -2.97, "lower_mark_eV": -5.6, "upper_mark_eV": -1.1}, "P 3p": {"electrons_per_atom": 3.4, "centre_eV": -4.41, "lower_mark_eV": -8.8, "upper_mark_eV": -1.1}, "Te 5s": {"electrons_per_atom": 1.8, "centre_eV": -11.27, "lower_mark_eV": -13.3, "upper_mark_eV": -5.7}, "Te 5p": {"electrons_per_atom": 4.1, "centre_eV": -3.06, "lower_mark_eV": -6.6, "upper_mark_eV": -0.6}}, "shares_within_0.3_eV_of_the_valence_band_top_percent": {"Pt 5d": 45, "Te 5p": 33, "P 3p": 11, "Te 5s": 1, "the rest": 10}, "shares_within_0.3_eV_of_the_conduction_band_bottom_percent": {"Te 5p": 33, "Pt 5d": 24, "P 3p": 16, "Te 5s": 3, "the rest": 24}, "shares_of_the_highest_filled_state_percent": {"Pt 5d": 53, "Te 5p": 30, "P 3p": 2, "the rest": 14}, "shares_of_the_lowest_empty_state_percent": {"Te 5p": 41, "Pt 5d": 31, "P 3p": 5, "Te 5s": 1, "the rest": 23}}, "ground_state": {"method": "r²SCAN+rVV10", "program": "our DFT code", "energy_above_hull_meV_per_atom": 196, "magnetic_order": "none"}, "run_times": {"this_property": ["Our DFT code, r²SCAN+rVV10 single point with density of states (24 atoms, 48 k-points, 324-point k-mesh for the density of states): 81 s on 16 vCPUs (AMD EPYC)."]}}